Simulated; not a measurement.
{"formula": "Zr3Ti3SiAs2", "space_group": "P-62m", "property": "orbital make-up of the electronic states", "method": {"name": "r²SCAN, with Löwdin's projections of the states", "program": "our DFT code", "known_error": "In our tests on 61 crystals, our DFT code and VASP agreed within 0.05 eV on a centre and 1 point on a share nine times in ten, but another choice of orbitals often changes a share by 10 to 60% of itself, and typically moves a centre by 0.1 eV, or by 0.3 for an early metal's d and 0.7 for a metal's p."}, "notes": ["Our DFT code projects the states on free atoms' orbitals, made orthogonal by Löwdin's method, and our own script averages over energy, so counts and shares are approximate.", "A shell's centre is the mean energy of the middle 80% of its filled states, over all its element's atoms, and its marks are the means around their 10% and 90% points. Its count includes its share of the bonds, so a formally empty shell has one too.", "Energies are from the Fermi level, and states are counted down to −17 eV. A shell may have gaps between its marks, so its centre is a mean and needn't be a level. Weight in a distant band can pull a mark far out, and the centre too.", "Densities of states are of both spins, and are converged to about 5%, except beside narrow peaks and in dips. Those at the Fermi level are averaged over about 0.1 eV, so beside a steep edge they take in its tail.", "The rest of the states lies in shells that aren't named, such as most elements' outer s, or in no orbital, as between the atoms. Most metals' empty p shells aren't projected on, so their neighbours' counts and shares take in part of that weight."], "values": {"filled_shells": {"Zr 4d": {"electrons_per_atom": 3.3, "centre_eV": -2.21, "lower_mark_eV": -6.1, "upper_mark_eV": -0.7}, "Ti 3d": {"electrons_per_atom": 2.9, "centre_eV": -1.76, "lower_mark_eV": -4.7, "upper_mark_eV": -0.6}, "Si 3p": {"electrons_per_atom": 3.1, "centre_eV": -3.29, "lower_mark_eV": -4.9, "upper_mark_eV": -2.1}, "As 4s": {"electrons_per_atom": 1.5, "centre_eV": -12.14, "lower_mark_eV": -12.6, "upper_mark_eV": -11.0}, "As 4p": {"electrons_per_atom": 3.8, "centre_eV": -4.27, "lower_mark_eV": -5.6, "upper_mark_eV": -2.8}}, "states_at_the_fermi_level_per_eV_per_atom": 0.33, "mean_states_per_eV_per_atom_in_ranges_from_the_fermi_level": {"−1.5 to 0 eV": 0.85, "−0.3 to 0 eV": 0.29, "0 to 0.3 eV": 0.46, "0 to 1.5 eV": 0.81}, "shares_at_the_fermi_level_percent": {"Ti 3d": 50, "Zr 4d": 40, "As 4p": 2, "Si 3p": 1, "the rest": 7}, "states_at_the_fermi_level_per_eV_per_atom_of_its_element": {"Zr 4d": 0.39, "Ti 3d": 0.49, "Si 3p": 0.041, "As 4s": 0.002, "As 4p": 0.034}}, "structure": {"cell": {"a": 6.959, "c": 3.779}, "sites": [["Zr", "3f", 0.4066, 0, 0], ["Ti", "3g", 0.7584, 0, 0.5], ["Si", "1a", 0, 0, 0], ["As", "2d", "1/3", "2/3", 0.5]], "relaxed_in": "r²SCAN", "starting_structure": "a guess, made by putting other elements into another crystal's structure, and relaxing or resizing it with learned potentials"}, "ground_state": {"method": "r²SCAN", "program": "our DFT code", "energy_above_hull_meV_per_atom": 0, "magnetic_order": "none"}, "notes_on_the_results": {"notes": ["Within 1.5 eV of the Fermi level the density of states, per eV and atom and averaged over about 0.1 eV, is highest (1.64) at +0.45 eV. It stays above half of that from +0.28 to +0.72 eV. Within 1.5 eV of the Fermi level it is lowest (0.20) at −0.35 eV."]}, "run_times": {"this_property": ["Our DFT code, r²SCAN single point with density of states (9 atoms, 324 k-points, 2,057-point k-mesh for the density of states): 65 s on 4 vCPUs (AMD EPYC)."]}}